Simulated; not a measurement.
{"material": "Pnma YScO₃(100) on Pm-3m PbTiO₃(110)", "family": "junctions of semiconductors and insulators", "design": {"substrate": "PbTiO3 Pm-3m", "film": "YScO3", "fit": 1}, "method": "One abrupt interface between two stoichiometric slabs in vacuum, at 0 K, with the film strained to the substrate. Indices are on the axes of each space group's standard setting. Each crystal was relaxed beforehand in r²SCAN+rVV10 in VASP. The learned potential PET-MAD ranked its faces and endings, and with D3 chose the arrangement, and but for magnetic metals and some other magnets set the film's thinning and inner displacements and each slab's far face, which DFT holds as they are. r²SCAN+rVV10 in our DFT code (PAW, 480 eV, dipole correction) relaxed up to 6 Å on each side of the interface, and the same atoms of each slab alone, for up to three pairs of endings. The values are those of the pair with the highest work of separation less the cost of its two cuts, which is the potential's less what the bare slabs gain in DFT. Band edges are those of the unstrained bulk crystals in HSE06, plus any spin–orbit shift from r²SCAN in VASP, lined up by the atoms' potentials in each slab's middle, and followed to the interface along any field there.", "check_against_measurements": {"summary": "The valence offsets were compared with published measurements on 103 pairs, whatever face was measured, and the conduction offsets on 40, many of them derived from measured gaps. They were 0.91 and 0.93 eV off (root mean square). Half of the valence offsets were within 0.38 eV, but 19 missed by over 1 eV, and the worst by 3.9 eV. Sorted afterwards, those with a face that is said to be made neutral by a partly filled plane, or with a warning of a field, did no better than predicting no change, and those with a gap of over 6 eV were about 1.2 eV off. The work and the dipole are unchecked. About a fifth of the library was added after this comparison: most of its magnets, ordered alloys and semimetals, every crystal of over 24 atoms, and those with Pr, Nd or a noble gas.", "properties": {"valence offset": {"bar": "missed, with a mean error in a change of 0.92 eV, against a bar of 0.35 and 1.76 for predicting no change", "least_change_taken_as_resolved": "0.95 eV"}, "conduction offset": {"bar": "missed, with a mean error in a change of 0.70 eV, against a bar of 0.35 and 1.42 for predicting no change", "least_change_taken_as_resolved": "0.95 eV"}}}, "warnings": ["Nothing tests how far the two crystals would react in time, or whether this interface could be grown. Other faces, endings or oxygen contents can give very different values."], "caution": "Some of these results are doubtful; see the notes after them.", "substrate": {"formula": "PbTiO3", "space_group": "Pm-3m", "lattice_lengths_A": [3.93, 3.93, 3.93], "face": "(110)", "cells_in_the_ending": 1, "outer_planes_before_relaxing": "O, PbTiO at 1.4 Å, O₂ at 2.8 Å (the cut goes through a plane of O₂, and leaves it partly filled, with O)", "on_the_relaxed_bare_face": "each element's outermost atom lies at a depth of 0.0 Å for O, 0.5 Å for Pb and 1.6 Å for Ti", "hse06_gap_eV": 2.71, "r2scan_rvv10_gap_without_spin_orbit_coupling_eV": 1.91, "spin_orbit_coupling_included": true, "bare_ionisation_energy_eV": 5.97, "bare_electron_affinity_eV": 3.26}, "film": {"formula": "YScO3", "space_group": "Pnma", "lattice_lengths_A": [5.715, 7.888, 5.417], "face": "(100)", "cells_in_the_ending": 1, "outer_planes_before_relaxing": "O₂, YO at 0.8 Å, Sc₂ at 1.1 Å, YO at 1.4 Å", "on_the_relaxed_bare_face": "each element's outermost atom lies at a depth of 0.0 Å for O, 0.7 Å for Y and 0.8 Å for Sc", "note": "The lattice lengths are the unstrained crystal's, and the bare levels the strained film's.", "hse06_gap_eV": 6.3, "r2scan_rvv10_gap_without_spin_orbit_coupling_eV": 5.03, "spin_orbit_coupling_included": true, "bare_ionisation_energy_eV": 7.11, "bare_electron_affinity_eV": 0.8}, "fit": "1 cell of YScO₃(100) on 2 of PbTiO₃(110), with [001] along [1-10], in 43.7 Å² and 140 atoms; the film is strained by +2.6% and −0.4% in the plane and −0.7% along its normal", "values": {"valence_offset_eV": -0.85, "conduction_offset_eV": 2.75, "work_of_separation_J_per_m2": 2.68, "shortest_distance_across_A": 2.0, "interface_dipole_eV": 0.29, "alignment": "straddling (type I), with the lower conduction edge in PbTiO₃ and the higher valence edge in PbTiO₃"}, "standard_errors": {}, "definitions": {"valence_offset_eV": "The film's valence edge less the substrate's.", "conduction_offset_eV": "The film's conduction edge less the substrate's.", "work_of_separation_J_per_m2": "The energy to part the interface into two relaxed slabs, with the film still strained.", "shortest_distance_across_A": "The shortest distance between an atom of the substrate and one of the film.", "interface_dipole_eV": "How far joining raises the film's levels against the substrate's, from where a common vacuum level puts them."}, "search": ["the learned potential PET-MAD, with D3's dispersion, relaxed 32 placings, and has a work of separation of 2.78 J/m² for this one", "PbTiO₃ ends, before relaxing and in one cell of its face, in O, PbTiO at 1.4 Å, O₂ at 2.8 Å (the cut goes through a plane of O₂, and leaves it partly filled, with O)", "YScO₃ ends, before relaxing and in one cell of its face, in O₂, YO at 0.8 Å, Sc₂ at 1.1 Å, YO at 1.4 Å"], "other_endings": [], "bonding": "shortest distance across 2.00 Å (O–Ti, the film's atom first); contacts within 1.17 times their covalent radii and 0.7 Å of both atoms' shortest: O–Ti 4.6 per nm² at 2.00–2.01 Å, Sc–O 4.6 per nm² at 2.09 Å, Y–O 6.9 per nm² at 2.38–2.51 Å", "structure": {"cell_A": [[0.0, 5.557, 0.0], [-7.859, 0.0, 0.0], [0.0, 0.0, 51.84]], "symbols": "O Pb Ti O O O Pb Ti O O O Pb Ti O O O Pb Ti O O O Pb Ti O O O Pb Ti O O O Pb Ti O O O Pb Ti O O O Pb Ti O O O Pb Ti O O O Pb Ti O O O Pb Ti O O O Pb Ti O O O Pb Ti O O O O Y O Sc Sc O Y O O O O Y O Sc Sc O Y O O O O Y O Sc Sc O Y O O O O Y O Sc Sc O Y O O O O Y O Sc Sc O Y O O O O Y O Sc Sc O Y O O O O Y O Sc Sc O Y O O", "substrate_atoms": 70, "positions_from_the_learned_potential_A": [[-1.95, 3.83, 6.61], [-3.91, 4.95, 7.07], [-1.95, 2.84, 8.25], [-3.92, 2.86, 8.07], [-1.96, 1.23, 9.22], [-1.97, 4.08, 9.52], [-3.88, 3.03, 10.94], [-1.88, 0.15, 10.72], [-3.94, 5.51, 10.86], [-1.96, 4.17, 12.18], [-1.96, 1.39, 12.18], [-3.93, 0.0, 13.57], [-1.96, 2.78, 13.57], [-3.93, 2.78, 13.57], [-1.96, 1.39, 14.96], [-1.96, 4.17, 14.96], [-3.93, 2.78, 16.35], [-1.96, 0.0, 16.35], [-3.93, 0.0, 16.35], [-1.96, 4.17, 17.74], [-1.96, 1.39, 17.74], [-3.93, 0.0, 19.13], [-1.96, 2.78, 19.13], [-3.93, 2.78, 19.13], [-2.03, 1.36, 20.53], [-1.98, 4.14, 20.51], [-3.8, 2.91, 21.91], [-1.92, 0.06, 21.91], [-3.95, 5.39, 21.92], [-1.89, 4.03, 23.21], [-2.11, 1.26, 23.39], [-3.86, 0.04, 24.74], [-1.93, 2.82, 24.72], [-3.95, 3.04, 24.66], [-1.58, 4.24, 25.9], [-5.88, 3.83, 6.61], [-7.84, 4.95, 7.07], [-5.88, 2.84, 8.25], [-7.85, 2.86, 8.07], [-5.89, 1.23, 9.22], [-5.9, 4.08, 9.52], [-7.81, 3.03, 10.94], [-5.81, 0.15, 10.72], [-0.01, 5.51, 10.86], [-5.89, 4.17, 12.18], [-5.89, 1.39, 12.18], [0.0, 0.0, 13.57], [-5.89, 2.78, 13.57], [0.0, 2.78, 13.57], [-5.89, 1.39, 14.96], [-5.89, 4.17, 14.96], [0.0, 2.78, 16.35], [-5.89, 0.0, 16.35], [0.0, 0.0, 16.35], [-5.89, 4.17, 17.74], [-5.89, 1.39, 17.74], [0.0, 0.0, 19.13], [-5.89, 2.78, 19.13], [0.0, 2.78, 19.13], [-5.88, 1.36, 20.54], [-5.96, 4.15, 20.5], [-7.75, 2.93, 21.86], [-5.82, 0.06, 21.92], [-0.03, 0.0, 21.88], [-6.06, 4.05, 23.22], [-5.82, 1.28, 23.4], [-7.81, 5.55, 24.51], [-5.8, 2.83, 24.72], [-0.04, 2.43, 24.83], [-6.31, 4.23, 25.9], [-6.03, 3.48, 45.23], [-1.82, 3.48, 45.22], [-3.92, 2.83, 44.53], [-7.85, 0.53, 44.8], [-1.84, 5.3, 44.38], [-6.0, 5.3, 44.38], [-3.92, 4.96, 44.2], [-7.85, 2.62, 44.26], [-5.36, 1.54, 43.31], [-2.49, 1.54, 43.31], [-6.38, 4.46, 42.63], [-1.47, 4.46, 42.63], [-3.92, 0.09, 41.97], [-7.85, 1.99, 41.99], [-1.94, 2.69, 41.62], [-5.91, 2.69, 41.62], [-3.92, 3.42, 41.39], [-7.85, 5.41, 41.26], [-5.36, 1.04, 40.48], [-2.49, 1.04, 40.48], [-6.42, 3.79, 39.88], [-1.44, 3.79, 39.88], [-3.91, 2.63, 39.12], [-7.85, 0.66, 39.11], [-1.96, 5.5, 38.78], [-5.89, 5.5, 38.79], [-3.93, 4.78, 38.46], [-7.86, 2.81, 38.45], [-5.35, 1.65, 37.69], [-2.47, 1.65, 37.69], [-6.4, 4.43, 37.04], [-1.42, 4.43, 37.04], [-3.93, 0.03, 36.28], [-7.85, 2.0, 36.27], [-1.96, 2.72, 35.94], [-5.89, 2.72, 35.95], [-3.92, 3.44, 35.62], [-7.84, 5.41, 35.61], [-5.37, 1.01, 34.85], [-2.49, 1.01, 34.85], [-6.42, 3.79, 34.2], [-1.44, 3.79, 34.2], [-3.91, 2.63, 33.44], [-7.85, 0.66, 33.43], [-1.96, 5.5, 33.11], [-5.89, 5.5, 33.11], [-3.93, 4.78, 32.78], [-7.86, 2.81, 32.77], [-5.35, 1.65, 32.01], [-2.47, 1.65, 32.02], [-6.41, 4.43, 31.39], [-1.43, 4.43, 31.39], [-3.92, 0.05, 30.6], [-7.85, 2.01, 30.6], [-1.96, 2.74, 30.28], [-5.88, 2.74, 30.29], [-3.92, 3.45, 29.93], [-7.85, 5.4, 29.96], [-5.36, 1.06, 29.18], [-2.49, 1.06, 29.18], [-6.43, 3.84, 28.61], [-1.41, 3.84, 28.61], [-3.93, 2.67, 27.73], [-7.86, 0.63, 27.74], [-1.99, 5.51, 27.5], [-5.85, 5.5, 27.49], [-3.93, 4.83, 27.28], [-7.84, 2.81, 27.18], [-5.58, 1.71, 26.36], [-2.32, 1.69, 26.34]], "relaxed_positions_A": [[-1.95, 3.83, 6.61], [-3.91, 4.95, 7.07], [-1.95, 2.84, 8.25], [-3.92, 2.86, 8.07], [-1.96, 1.23, 9.22], [-1.97, 4.08, 9.52], [-3.88, 3.03, 10.94], [-1.88, 0.15, 10.72], [-3.94, 5.51, 10.86], [-1.96, 4.17, 12.18], [-1.96, 1.39, 12.18], [-3.93, 0.0, 13.57], [-1.96, 2.78, 13.57], [-3.93, 2.78, 13.57], [-1.96, 1.39, 14.96], [-1.96, 4.17, 14.96], [-3.93, 2.78, 16.35], [-1.96, 0.0, 16.35], [-3.93, 0.0, 16.35], [-1.96, 4.17, 17.74], [-1.96, 1.39, 17.74], [-3.93, 0.0, 19.13], [-1.96, 2.78, 19.13], [-3.93, 2.78, 19.13], [-2.03, 1.37, 20.53], [-1.97, 4.15, 20.5], [-3.83, 2.88, 21.93], [-1.92, 0.04, 21.9], [-3.95, 5.39, 21.92], [-1.87, 4.03, 23.2], [-2.1, 1.26, 23.39], [-3.87, 0.05, 24.75], [-1.93, 2.82, 24.72], [-3.95, 3.05, 24.64], [-1.58, 4.25, 25.89], [-5.88, 3.83, 6.61], [-7.84, 4.95, 7.07], [-5.88, 2.84, 8.25], [-7.85, 2.86, 8.07], [-5.89, 1.23, 9.22], [-5.9, 4.08, 9.52], [-7.81, 3.03, 10.94], [-5.81, 0.15, 10.72], [-0.01, 5.51, 10.86], [-5.89, 4.17, 12.18], [-5.89, 1.39, 12.18], [0.0, 0.0, 13.57], [-5.89, 2.78, 13.57], [0.0, 2.78, 13.57], [-5.89, 1.39, 14.96], [-5.89, 4.17, 14.96], [0.0, 2.78, 16.35], [-5.89, 0.0, 16.35], [0.0, 0.0, 16.35], [-5.89, 4.17, 17.74], [-5.89, 1.39, 17.74], [0.0, 0.0, 19.13], [-5.89, 2.78, 19.13], [0.0, 2.78, 19.13], [-5.87, 1.37, 20.54], [-5.95, 4.16, 20.5], [-7.77, 2.89, 21.87], [-5.82, 0.04, 21.91], [-0.03, 0.03, 21.87], [-6.06, 4.06, 23.21], [-5.81, 1.28, 23.4], [-7.82, 5.55, 24.5], [-5.81, 2.83, 24.71], [-0.04, 2.43, 24.82], [-6.31, 4.23, 25.89], [-6.03, 3.48, 45.23], [-1.82, 3.48, 45.23], [-3.92, 2.83, 44.53], [-7.85, 0.53, 44.81], [-1.84, 5.31, 44.39], [-6.0, 5.31, 44.39], [-3.92, 4.96, 44.21], [-7.85, 2.62, 44.27], [-5.36, 1.55, 43.31], [-2.49, 1.55, 43.31], [-6.38, 4.47, 42.64], [-1.47, 4.47, 42.64], [-3.92, 0.1, 41.98], [-7.85, 2.0, 41.99], [-1.94, 2.7, 41.63], [-5.91, 2.7, 41.63], [-3.92, 3.42, 41.39], [-7.85, 5.42, 41.26], [-5.36, 1.04, 40.49], [-2.49, 1.04, 40.49], [-6.42, 3.8, 39.89], [-1.44, 3.8, 39.88], [-3.91, 2.64, 39.12], [-7.85, 0.67, 39.12], [-1.96, 5.51, 38.79], [-5.89, 5.51, 38.79], [-3.93, 4.79, 38.47], [-7.86, 2.82, 38.45], [-5.35, 1.66, 37.69], [-2.47, 1.66, 37.7], [-6.4, 4.44, 37.04], [-1.42, 4.43, 37.05], [-3.93, 0.04, 36.29], [-7.85, 2.01, 36.28], [-1.96, 2.73, 35.95], [-5.89, 2.73, 35.95], [-3.92, 3.45, 35.63], [-7.84, 5.42, 35.62], [-5.37, 1.02, 34.86], [-2.49, 1.02, 34.86], [-6.42, 3.8, 34.21], [-1.44, 3.8, 34.21], [-3.91, 2.64, 33.45], [-7.85, 0.67, 33.44], [-1.96, 5.51, 33.11], [-5.89, 5.51, 33.12], [-3.93, 4.79, 32.79], [-7.86, 2.82, 32.78], [-5.35, 1.66, 32.02], [-2.47, 1.66, 32.02], [-6.41, 4.44, 31.39], [-1.43, 4.44, 31.39], [-3.93, 0.04, 30.6], [-7.85, 2.01, 30.6], [-1.96, 2.74, 30.29], [-5.88, 2.74, 30.3], [-3.92, 3.45, 29.94], [-7.85, 5.4, 29.95], [-5.36, 1.06, 29.18], [-2.49, 1.06, 29.18], [-6.43, 3.84, 28.61], [-1.41, 3.84, 28.6], [-3.93, 2.67, 27.74], [-7.86, 0.63, 27.74], [-1.99, 5.51, 27.5], [-5.86, 5.51, 27.49], [-3.93, 4.83, 27.28], [-7.84, 2.8, 27.17], [-5.58, 1.71, 26.35], [-2.32, 1.7, 26.34]], "largest_force_eV_per_A": 0.01}, "notes_on_the_results": {"warnings": ["PbTiO₃'s bare levels, and so the dipole, are those of its partly filled plane, and may be far from a real surface's. So may the line-up, where the crystals hardly bond."]}, "run_times": ["structure search with the learned potential PET-MAD and D3 (140 atoms): 462 s on 16 vCPUs (AMD EPYC).", "r²SCAN+rVV10 potentials and edges of a bulk crystal in our DFT code, 2 runs (5 to 20 atoms): 7 to 13 s each on 16 vCPUs (AMD EPYC).", "HSE06 band edges of a bulk crystal in our DFT code (5 atoms): 5 s on 16 vCPUs (AMD EPYC).", "HSE06 band edges of a bulk crystal in our DFT code (20 atoms): 14 s on 60 vCPUs (AMD EPYC).", "r²SCAN+rVV10 relaxation of a slab in our DFT code, 3 runs (70 to 140 atoms): 60 to 295 s each on 16 vCPUs (AMD EPYC).", "r²SCAN+rVV10 single point of a slab in our DFT code, 3 runs (70 to 140 atoms): 32 to 159 s each on 16 vCPUs (AMD EPYC)."]}